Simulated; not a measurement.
{"property": "migration barrier, by several methods", "host": "InP", "host_structure": "zinc-blende", "defect": "interstitial Cl", "charge": 1, "unpaired_electrons": 0, "definition": "The highest point of the lowest path that was found on which the guest can travel without end in at least one direction, counted from the defect's lowest form (a form is a relaxed local minimum), at a fixed charge and spin. As for diffusion in equilibrium, the path needn't pass through that form, though a guest that starts there has to get out of it first. The guest may take a host atom's site while that atom stays beside it (within 3.3 Å for the lowest form, unless the path has a lower one, and about 4.7 Å on the way, or 0.3 Å more in the larger cell). It leaves out the energy to form the defect, and any trapping at others. That path is r²SCAN's, for travel in all three dimensions. A rough first look in r²SCAN tried the charges +1 and −1. This one was taken as the lowest of those over part of the gap. It needn't be the stable one at a given Fermi level.", "in_every_method": "The structures are r²SCAN's, in fixed supercells on the host's r²SCAN lattice, and the other methods' values are at those. A method shares the doubts of those that it builds on. There is no zero-point, thermal or spin–orbit term, and the two functionals have no added dispersion term. The values are for supercells with no spin polarisation, and a state with opposite moments on two parts of the defect can be lower. A charged cell has a uniform background, and no correction, which would nearly cancel in a barrier.", "check_against_measurements": "The measured barriers were of guests and vacancies, mostly in silicon, all under 2.1 eV, and none of a halogen. RPA+ and CCSD(T) came no nearer than r²SCAN. The search can miss a lower form or path, which no later method would mend, and a measured barrier can include trapping or be along a harder direction.", "methods": [{"method": "r²SCAN", "program": "dft", "how": "Plane-wave PAW DFT, on the host's r²SCAN lattice, with the supercell fixed and all atoms free. Forms were relaxed from many starts and joined by climbing-image elastic bands, in r²SCAN at 420 eV, in 64 sites with 2×2×2 k-points. The search then went on from its low forms and hops in 216 sites with one mean-value k-point. In all it took 62 relaxations and 33 bands in r²SCAN. r²SCAN's barrier is from single points on the deciding structures, at 520 eV with 2×2×2 k-points. Those runs were made earlier, and aren't among the times below.", "known_error": "It missed 20 measured barriers in covalent semiconductors by 0.11 eV on average (at worst 0.75 too low).", "barrier_eV": 1.12}, {"method": "HSE06", "program": "dft", "how": "r²SCAN's value, plus the change from r²SCAN to HSE06 in self-consistent single points, in 64 sites at 520 eV with 2×2×2 k-points.", "known_error": "It missed 20 measured barriers in covalent semiconductors by 0.14 eV on average (at worst 0.76 too low).", "barrier_eV": 1.27}, {"method": "RPA+ on r²SCAN's orbitals", "program": "dft", "how": "r²SCAN's value, plus the change from r²SCAN to exact exchange with random-phase correlation and a local short-range correction, evaluated once on r²SCAN's orbitals. That is for the whole cell of 64 sites at 500 eV, without the cores' correlation, at the one k-point (½, ½, 0).", "known_error": "It missed 19 measured barriers in covalent semiconductors by 0.11 eV on average (at worst 0.78 too low). Another k-point moved its change by up to 0.24 eV in a test with a small gap, and by 0.03 or less in four others.", "barrier_eV": 1.22, "each_run_with_its_scf": ["24.2 minutes on 32 vCPUs, with 20 GiB", "19.5 minutes on 32 vCPUs, with 20 GiB"]}, {"method": "RPA+ on HSE06's orbitals", "program": "dft", "how": "HSE06's value, plus the change from HSE06 to exact exchange with random-phase correlation and a local short-range correction, evaluated once on HSE06's orbitals. That is for the whole cell of 64 sites at 500 eV, without the cores' correlation, at the one k-point (½, ½, 0).", "known_error": "It missed 20 measured barriers in covalent semiconductors by 0.11 eV on average (at worst 0.77 too low). Other k-points moved its change by up to 0.05 eV in five hops in Si and Ge.", "barrier_eV": 1.22, "each_run_with_its_scf": ["22.9 minutes on 32 vCPUs, with 28 GiB", "25.3 minutes on 32 vCPUs, with 28 GiB"]}, {"method": "CCSD(T) embedded in RPA+", "program": "dft", "how": "The value in RPA+ on HSE06's orbitals, plus the change when coupled cluster with singles, doubles and perturbative triples replaces it for 48 electrons on and around 1 Cl, 1 In and 4 P, in the same cell and at the same k-point. It keeps about 8 to 11 virtual natural orbitals for each occupied one, with an MP2 correction for more. The rest of the crystal stays in RPA+.", "known_error": "It missed 20 measured barriers in covalent semiconductors by 0.11 eV on average (at worst 0.73 too low). A larger region or more virtual orbitals moved it by up to 0.03 eV in five simple closed-shell hops.", "barrier_eV": 1.26, "each_run_with_its_scf_and_rpa": ["49.0 minutes on 32 vCPUs, with 40 GiB", "50.9 minutes on 32 vCPUs, with 40 GiB"]}], "warnings_in_those_runs": {"correlation_precision": "With these settings, the correlated method runs partly below double precision."}, "structures": {"about": "r²SCAN's places in the smaller cell, in Å, of the atoms near the change, at the minimum and then at the saddle, where like atoms are paired by nearness. The saddle needn't lie beside the minimum, so the arrows needn't show a single hop, and an atom's periodic image may be nearer to the guest than the place that is shown. A star marks CCSD(T)'s region.", "unit_cell_ang": [[5.907, 0.0, 0.0], [0.0, 5.907, 0.0], [0.0, 0.0, 5.907]], "supercell_ang": [[0.0, 0.0, 11.814], [11.814, 0.0, 0.0], [0.0, 11.814, 0.0]], "atoms": ["Cl* 0.00 0.00 0.00 → -0.10 -0.45 0.45", "In* -2.14 -0.94 0.95 → -2.55 -0.45 0.46", "P* 0.33 1.48 -1.48 → 0.04 1.28 -1.27", "P* -3.19 1.05 2.01 → -3.28 1.18 2.08", "P* -3.19 -2.00 -1.05 → -3.28 -2.07 -1.17", "P* -0.21 -2.12 2.13 → 0.04 -2.17 2.17", "In 1.54 -0.44 -2.75 → 1.41 -0.41 -2.59", "In 1.54 2.76 0.44 → 1.40 2.60 0.41"]}, "run_times": ["r²SCAN single point, in the DFT code, 2 runs (65 atoms): 26 to 28 s each on 16 vCPUs (AMD EPYC).", "HSE06 single point, in the DFT code, 2 runs (65 atoms): 160 to 161 s each on 16 vCPUs (AMD EPYC).", "RPA+ single point on r²SCAN's orbitals, in the DFT code, 2 runs (65 atoms): 1,173 to 1,452 s each on 32 vCPUs (AMD EPYC).", "RPA+ single point on HSE06's orbitals, in the DFT code, 2 runs (65 atoms): 1,375 to 1,521 s each on 32 vCPUs (AMD EPYC).", "CCSD(T) within RPA+ single point on HSE06's orbitals, in the DFT code, 2 runs (65 atoms): 2,942 to 3,055 s each on 32 vCPUs (AMD EPYC)."]}